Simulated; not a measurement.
{"formula": "Sc2PTe", "space_group": "P6_3/mmc", "property": "orbital make-up of the electronic states", "method": {"name": "r²SCAN, with Löwdin's projections of the states", "program": "our DFT code", "known_error": "In our tests on 61 crystals, our DFT code and VASP agreed within 0.05 eV on a centre and 1 point on a share nine times in ten, but another choice of orbitals often changes a share by 10 to 60% of itself, and typically moves a centre by 0.1 eV, or by 0.3 for an early metal's d and 0.7 for a metal's p."}, "notes": ["Our DFT code projects the states on free atoms' orbitals, made orthogonal by Löwdin's method, and our own script averages over energy, so counts and shares are approximate.", "A shell's centre is the mean energy of the middle 80% of its filled states, over all its element's atoms, and its marks are the means around their 10% and 90% points. Its count includes its share of the bonds, so a formally empty shell has one too.", "Energies are from the Fermi level, and states are counted down to −17 eV. A shell may have gaps between its marks, so its centre is a mean and needn't be a level. Weight in a distant band can pull a mark far out, and the centre too.", "Densities of states are of both spins, and are converged to about 5%, except beside narrow peaks and in dips. Those at the Fermi level are averaged over about 0.1 eV, so beside a steep edge they take in its tail.", "The rest of the states lies in shells that aren't named, such as most elements' outer s, or in no orbital, as between the atoms. Most metals' empty p shells aren't projected on, so their neighbours' counts and shares take in part of that weight.", "The d shell of Sc is wide enough to take in part of the neighbours' states, so its weight in the filled states and at the Fermi level can be too high.", "These states are calculated without spin–orbit coupling, which would split Te 5p."], "caution": "The crystal's structure or ground state is in some doubt; see the notes after the results.", "structure": {"cell": {"a": 3.899, "c": 13.25}, "sites": [["Sc", "4f", "1/3", "2/3", 0.6039], ["P", "2a", 0, 0, 0], ["Te", "2c", "1/3", "2/3", 0.25]], "relaxed_in": "r²SCAN", "starting_structure": "a guess, made by putting other elements into another crystal's structure, and relaxing or resizing it with learned potentials"}, "values": {"filled_shells": {"Sc 3d": {"electrons_per_atom": 1.9, "centre_eV": -2.83, "lower_mark_eV": null, "upper_mark_eV": -0.3}, "P 3p": {"electrons_per_atom": 4.1, "centre_eV": -3.43, "lower_mark_eV": -5.0, "upper_mark_eV": -2.5}, "Te 5s": {"electrons_per_atom": 1.7, "centre_eV": -12.15, "lower_mark_eV": -12.8, "upper_mark_eV": -10.9}, "Te 5p": {"electrons_per_atom": 4.6, "centre_eV": -3.77, "lower_mark_eV": -5.4, "upper_mark_eV": -2.1}}, "states_at_the_fermi_level_per_eV_per_atom": 0.5, "mean_states_per_eV_per_atom_in_ranges_from_the_fermi_level": {"−1.5 to 0 eV": 0.19, "−0.3 to 0 eV": 0.42, "0 to 0.3 eV": 0.58, "0 to 1.5 eV": 0.58}, "shares_at_the_fermi_level_percent": {"Sc 3d": 88, "Te 5p": 3, "P 3p": 2, "the rest": 7}, "states_at_the_fermi_level_per_eV_per_atom_of_its_element": {"Sc 3d": 0.88, "P 3p": 0.041, "Te 5s": 0.003, "Te 5p": 0.055}}, "ground_state": {"method": "r²SCAN", "program": "our DFT code", "energy_above_hull_meV_per_atom": 0, "magnetic_order": "none"}, "notes_on_the_results": {"notes": ["Part of Sc 3d lies far down, among the s bands, which pull its lower mark down to −7.6 eV, so that isn't given as a value.", "Within 1.5 eV of the Fermi level the density of states, per eV and atom and averaged over about 0.1 eV, is highest (1.18) at the upper end of that range. Within 1.5 eV of the Fermi level it is lowest (0.043) at −1.05 eV.", "The remaining notes are on the crystal's structure and ground state.", "Learned potentials relaxed some other structures of this formula and put them higher, and DFT didn't calculate them, so one may still be lower."]}, "run_times": {"this_property": ["Our DFT code, r²SCAN single point with density of states (8 atoms, 363 k-points, 1,805-point k-mesh for the density of states): 26 s on 4 vCPUs (AMD EPYC)."]}}